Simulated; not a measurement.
{"formula": "Tc2O3Br4", "space_group": "C2/m", "property": "a calculation that gave no result", "of": {"calculation": "magnetocrystalline anisotropy", "settings": {"functional": "r2SCAN", "self-consistent": false}}, "method": {"name": "magnetocrystalline anisotropy, for the crystal as relaxed in r²SCAN+rVV10", "program": "dft"}, "notes": ["The remaining notes are on the crystal's structure and ground state.", "Without a U, r²SCAN+rVV10 can turn an insulating oxide or halide with moments into a metal.", "r²SCAN+rVV10 can give a metal moments that are too large, or that the real one lacks, and can choose the wrong order."], "structure": {"cell": {"a": 15.984, "b": 3.701, "c": 6.851, "beta": 99.81}, "sites": [["Tc", "4i", 0.0496, 0, 0.2604], ["O", "2a", 0, 0, 0], ["O", "4i", 0.4512, 0, 0.7281], ["Br", "4i", 0.1014, 0, 0.6417], ["Br", "4i", 0.1968, 0, 0.2106]], "relaxed_in": "r²SCAN+rVV10", "starting_structure": "a guess, made by putting other elements into another crystal's structure, and relaxing or resizing it with learned potentials"}, "ground_state": {"method": "r²SCAN+rVV10", "program": "dft", "energy_above_hull_meV_per_atom": 18, "magnetic_order": "antiferromagnetic"}, "notes_on_the_results": {"notes": ["The anisotropy is not settled, since the spins' response to spin–orbit coupling could not be solved.", "The remaining notes are on the crystal's structure and ground state.", "The crystal's relaxation began in space group P-1 with 9 atoms in the primitive cell, and ended within 0.03 Å of the higher symmetry of space group C2/m."]}, "run_times": {"this_calculation": ["r²SCAN single point with force-theorem magnetic anisotropy, stopped by an error (9 atoms, 216 k-points, spin-polarised): 2.1 min on 16 vCPUs (Intel Xeon)."]}}